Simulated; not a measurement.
{"property": "how strain changes a point defect's energies", "host": "polar Hf0.5Zr0.5O2 with its cations ordered", "formula": "HfZrO4", "defect": "F on a site of O paired with Ti on a site of Hf", "symbol": "F_O–Ti_Hf", "method": "Plane-wave PAW DFT in our DFT code, in a supercell of 144 sites with one k-point away from Γ, Gaussian smearing of 0.01 eV and no symmetry, at 0 K and without vibrations, dispersion or spin–orbit coupling. Each charge starts from its own lowest site, structure and spin, which a search of many sites, rebonded shapes and random moves had found in r²SCAN and HSE06, without strain and with an older build. HSE06 relaxed the atoms to 0.005 eV/Å without strain, and to 0.01 at each strain of the series. DD-r²SCAN and r²SCAN each moved the atoms again, without strain. Each method has its own lattice and elastic constants, and its cutoff's middle is 510 eV in HSE06, 570 eV in DD-r²SCAN and 570 eV in r²SCAN. DD-r²SCAN is a dielectric-dependent global hybrid on r²SCAN, whose 20.5% of exact exchange is the inverse of r²SCAN's optical permittivity. Each relaxed cell was searched for lower electronic states, with an open shell's net spin held. A strained one starts from the unstrained structure and magnetic order, so another form may come lower under strain. Dipoles come from the stress less the perfect supercell's, averaged over the defect's own symmetry. Charged formation energies have Kumagai and Oba's correction, with r²SCAN's static permittivity and its slope in the strain. Their dipoles take the band edge's own slope, in place of the program's estimated offset.", "known_error": "Against measurements, and as a share of their mean size, HSE06 missed the volumes of 12 dopants in Si, Ge, GaAs and diamond by 20% on average, the pressure shifts of 16 levels in Si, Ge, GaAs and InP by 19%, and the traceless dipoles of 6 defects in Si and diamond by 26%, with every clear sign right. Most of those levels' shifts are largely the band's own. No other host was checked, and so no oxide or nitride.", "definitions": "Strain and stress are positive in tension. The conventional cell's a lies along x and its b in the plane of x and y, and tensors are listed as xx, yy, zz, yz, xz and xy. The elastic dipole is minus the formation energy's slope in the strain, with the atoms' chemical potentials fixed. The relaxation volume is that energy's slope in the pressure, where 1 Å³ is 6.24 meV/GPa. It's the crystal's change of volume at a fixed number of sites. An atom's listed neighbours are only its nearest, and may leave out bonds that are over about a tenth longer. A charged defect's values depend on where its electrons go, and have the Fermi level tied to the valence band's top unless they name the conduction band. Where a strain splits either edge, dipoles and slopes take its mean, while the series takes the highest valence state and the lowest conduction one. Under biaxial strain the crystal is a film on the named plane with a free face, and under uniaxial stress a bar along the named direction with free sides, both by linear elasticity. The values hold only for the printed form and its copies under the host's symmetry. Any form on an unlike site or along an unlike bond wasn't strained, though it can lie close in energy and have slopes of the other sign.", "notes": ["By the search it can also take the charge +2, at which it wasn't strained.", "All the methods share a supercell and k-point that needn't have the host's symmetry. Where an unpaired electron has nearly equal orbitals to choose from, that can pick one or turn the dipole."], "host_crystal": {"space_group": "Pc", "a_b_c_Å": {"HSE06": [5.256, 5.046, 5.072], "DD-r²SCAN": [5.242, 5.034, 5.059], "r²SCAN": [5.265, 5.051, 5.078]}, "β_in_HSE06_degrees": 90.2, "volume_per_atom_Å3": {"HSE06": 11.21, "DD-r²SCAN": 11.13, "r²SCAN": 11.25}, "bulk_modulus_GPa": {"HSE06": 215, "DD-r²SCAN": 227, "r²SCAN": 214}, "elastic_constants_in_HSE06_GPa": {"C11": 370, "C12": 141, "C13": 105, "C22": 415, "C23": 132, "C25": 3, "C33": 406, "C35": 3, "C44": 95, "C46": -2, "C55": 88, "C66": 130}, "band_gap_eV": {"HSE06": 5.63, "DD-r²SCAN": 6.36, "r²SCAN": 4.47}, "gap_under_pressure_meV_per_GPa": {"HSE06": 10.9, "DD-r²SCAN": 13.5, "r²SCAN": 13.0}, "dipole_to_add_per_unit_charge_for_the_conduction_band_in_HSE06_eV": [-0.3, 3.6, 4.3, 0.0, 0.6, 0.0]}, "states": [{"charge": 1, "net_spin_μB": 0, "structure_in_HSE06": {"point_group_within_0.1_Å": "1", "in_words": "One Ti has 4 O at 1.85 to 2.02 Å, 2 O at 2.21 to 2.26 Å and 1 F at 2.35 Å, and lies 0.15 Å from a site of Hf, which in the perfect crystal has 7 neighbours at a mean 2.15 Å. One F has 1 Hf at 2.10 Å, 1 Zr at 2.25 Å, 1 Ti at 2.35 Å and 1 O at 2.44 Å, and lies on a site of O, which in the perfect crystal has 3 neighbours at a mean 2.11 Å.", "nearest_atoms_Å": ["Ti -0.96 0.56 0.39", "F 0.96 -0.56 -0.41", "O -1.65 -0.98 -0.36", "O -2.19 1.46 1.52", "O -0.34 -0.47 1.98", "O 0.11 1.68 -0.90", "Hf 1.85 -2.30 0.36", "O 0.38 1.86 1.57", "O -2.48 1.54 -0.95", "Zr 1.48 0.55 -2.30"]}, "Bader_charges_and_volumes_in_HSE06": "Ti +2.43 e and 7.1 Å³; F -0.82 e and 11.2 Å³; the perfect host's Hf +2.78 e and 9.7 Å³; the perfect host's O -1.38 e and 11.9 Å³; the perfect host's Zr +2.74 e and 9.8 Å³", "elastic_dipole_eV": {"HSE06": [-1.3, -8.1, -5.8, -2.0, -0.6, -2.8], "DD-r²SCAN": [-2.2, -8.7, -6.3, -2.0, -0.7, -2.8], "r²SCAN": [-1.6, -7.7, -5.6, -1.9, -0.6, -2.7]}, "relaxation_volume_Å3": {"HSE06": -3.5, "DD-r²SCAN": -3.9, "r²SCAN": -3.6}, "relaxation_volume_with_the_Fermi_level_at_the_conduction_band_Å3": {"HSE06": -1.8, "DD-r²SCAN": -1.8, "r²SCAN": -1.5}, "slopes_of_the_formation_energy": {"meV_per_%_of_biaxial_strain": {"(0 0 1)": {"HSE06": 60, "DD-r²SCAN": 72, "r²SCAN": 59}}, "meV_per_%_of_strain_under_uniaxial_stress": {"[1 0 0]": {"HSE06": -20, "DD-r²SCAN": -15, "r²SCAN": -16}}}}, {"charge": 0, "net_spin_μB": 1, "structure_in_HSE06": {"point_group_within_0.04_Å": "1", "in_words": "One F has 1 Ti at 2.14 Å, 1 Hf at 2.27 Å, 1 Zr at 2.29 Å and 1 O at 2.51 Å, and lies on a site of O, which in the perfect crystal has 3 neighbours at a mean 2.11 Å. One Ti has 5 O at 2.02 to 2.12 Å, 1 F at 2.14 Å and 1 O at 2.40 Å, and lies 0.19 Å from a site of Hf, which in the perfect crystal has 7 neighbours at a mean 2.15 Å. The largest moments, in μB, are 0.88 on Ti.", "nearest_atoms_Å": ["Ti 0.50 -0.86 0.40", "F -0.50 0.85 -0.42", "O 0.89 0.21 2.07", "O 1.43 -2.13 -0.95", "O -1.00 -1.76 1.55", "O 1.62 -2.16 1.59", "O 2.08 0.26 -0.46", "Hf -2.34 1.96 0.33", "Zr 0.08 1.97 -2.33", "O -1.22 -1.78 -1.01", "O -1.22 3.19 -0.98"]}, "Bader_charges_and_volumes_in_HSE06": "F -0.83 e and 11.5 Å³; Ti +2.12 e and 8.3 Å³", "elastic_dipole_eV": {"HSE06": [-1.7, -1.9, -0.7, -1.5, -0.2, -1.3], "DD-r²SCAN": [-2.3, -2.3, -0.9, -1.6, -0.4, -1.4], "r²SCAN": [-2.1, -2.0, -0.9, -1.6, -0.5, -1.3]}, "relaxation_volume_Å3": {"HSE06": -1.0, "DD-r²SCAN": -1.3, "r²SCAN": -1.2}, "slopes_of_the_formation_energy": {"meV_per_%_of_biaxial_strain": {"(0 0 1)": {"HSE06": 32, "DD-r²SCAN": 41, "r²SCAN": 36}}, "meV_per_%_of_strain_under_uniaxial_stress": {"[1 0 0]": {"HSE06": 10, "DD-r²SCAN": 15, "r²SCAN": 14}}}}, {"charge": -1, "net_spin_μB": 2, "structure_in_HSE06": {"point_group_within_0.04_Å": "1", "in_words": "One Ti has 5 O at 2.16 to 2.22 Å, 1 F at 2.19 Å and 1 O at 2.38 Å, and lies 0.15 Å from a site of Hf, which in the perfect crystal has 7 neighbours at a mean 2.15 Å. One F has 1 Ti at 2.19 Å, 1 Hf at 2.23 Å, 1 Zr at 2.23 Å and 1 O at 2.47 Å, and lies on a site of O, which in the perfect crystal has 3 neighbours at a mean 2.11 Å. The largest moments, in μB, are 1.60 on Ti.", "nearest_atoms_Å": ["Ti 0.49 -0.89 0.40", "F -0.49 0.89 -0.42", "O -1.05 -1.80 1.61", "O 0.95 0.21 2.21", "O 1.66 -2.24 1.66", "O 2.15 0.27 -0.47", "O 1.56 -2.26 -0.97", "Hf -2.29 1.94 0.35", "Zr 0.11 1.94 -2.30", "O -1.21 -1.83 -0.99", "O -1.19 3.20 -0.95"]}, "Bader_charges_and_volumes_in_HSE06": "Ti +1.67 e and 10.1 Å³; F -0.83 e and 11.5 Å³", "elastic_dipole_eV": {"HSE06": [0.3, 4.7, 5.6, -2.0, -0.1, -1.1], "DD-r²SCAN": [0.8, 5.1, 6.1, -2.1, -0.2, -1.1], "r²SCAN": [-0.4, 3.8, 4.8, -2.1, -0.3, -1.1]}, "relaxation_volume_Å3": {"HSE06": 2.5, "DD-r²SCAN": 2.8, "r²SCAN": 1.9}, "relaxation_volume_with_the_Fermi_level_at_the_conduction_band_Å3": {"HSE06": 0.7, "DD-r²SCAN": 0.6, "r²SCAN": -0.1}, "slopes_of_the_formation_energy": {"meV_per_%_of_biaxial_strain": {"(0 0 1)": {"HSE06": -17, "DD-r²SCAN": -22, "r²SCAN": -5}}, "meV_per_%_of_strain_under_uniaxial_stress": {"[1 0 0]": {"HSE06": 20, "DD-r²SCAN": 19, "r²SCAN": 24}}}}], "levels": [{"transition": "(+1/0)", "notes": ["These charges' lowest forms are different centres, on unlike sites, along unlike axes or with their parts exchanged. So this level and its shifts hold only if the defect can move from one to the other."], "above_the_valence_band_eV": {"HSE06": 3.37, "DD-r²SCAN": 3.67, "r²SCAN": 2.96}, "growth_of_its_distance_from_the_valence_band_meV_per_GPa": {"HSE06": 16, "DD-r²SCAN": 17, "r²SCAN": 14}, "growth_of_its_distance_from_the_conduction_band_meV_per_GPa": {"HSE06": -5, "DD-r²SCAN": -3, "r²SCAN": -1}}, {"transition": "(0/-1)", "above_the_valence_band_eV": {"HSE06": 4.84, "DD-r²SCAN": 5.15, "r²SCAN": 3.98}, "growth_of_its_distance_from_the_valence_band_meV_per_GPa": {"HSE06": 22, "DD-r²SCAN": 25, "r²SCAN": 20}, "growth_of_its_distance_from_the_conduction_band_meV_per_GPa": {"HSE06": -11, "DD-r²SCAN": -12, "r²SCAN": -7}}], "agreement_of_the_methods": "Each of the defect's volumes and slopes has 3 methods. Of the 15 that aren't close to zero, they differ on the sign of 1 (the volume of the charge -1 at the conduction band), and their range is a median 23% of the largest size. They agree on the order of the charges' volumes. With r²SCAN in VASP at 600 eV, on the same lattice, elastic constants and k-points, the relaxation volume of the charge 0 is -1.8 Å³ against -1.2, which differs by 5% of the host's volume per atom. Its dipole's components change by up to 1.1 eV and its principal values by 1.0, of at most 4.1, so its shape and the slopes that follow from it aren't settled.", "series_in_HSE06": {"hydrostatic_pressure": {"volume_change_%": [-1.5, 0.0, 1.5], "pressure_GPa": [3.38, 0.0, -3.06], "band_gap_eV": [5.668, 5.627, 5.598], "charge_+1": {"change_in_formation_energy_meV": [-80, 0, 58], "the_same_at_the_conduction_band_meV": [-39, 0, 29], "mean_distance_from_Ti_to_its_4_nearest_O_Å": [1.942, 1.938, 1.931], "mean_distance_from_F_to_its_1_nearest_Hf_Å": [2.101, 2.104, 2.106]}, "charge_0": {"change_in_formation_energy_meV": [-27, 0, 13], "mean_distance_from_F_to_its_1_nearest_Ti_Å": [2.127, 2.141, 2.155], "mean_distance_from_Ti_to_its_5_nearest_O_Å": [2.078, 2.081, 2.081]}, "charge_-1": {"change_in_formation_energy_meV": [51, 0, -47], "mean_distance_from_Ti_to_its_6_nearest_O_Å": [2.203, 2.221, 2.239], "mean_distance_from_F_to_its_1_nearest_Ti_Å": [2.177, 2.19, 2.204]}, "(+1/0)_between_different_centres_above_the_valence_band_eV": [3.426, 3.373, 3.328], "(0/-1)_above_the_valence_band_eV": [4.916, 4.839, 4.778]}, "biaxial_strain_on_(0 0 1)": {"strain_%": [-2.0, -1.0, 0.0, 1.0, 2.0], "stress_GPa": [-10.21, -4.89, 0.0, 4.36, 8.01], "volume_change_per_unit_strain": 1.42, "band_gap_eV": [5.648, 5.638, 5.627, 5.625, 5.643], "rise_of_the_valence_top_beyond_its_mean_slope_meV": [0, -1, 0, -4, -19], "charge_+1": {"change_in_formation_energy_meV": [-168, -73, 0, 39, 27], "the_same_at_the_conduction_band_meV": [-147, -62, 0, 38, 43], "mean_distance_from_Ti_to_its_4_nearest_O_Å": [1.952, 1.946, 1.938, 1.927, 1.912], "mean_distance_from_F_to_its_1_nearest_Hf_Å": [2.094, 2.1, 2.104, 2.106, 2.11]}, "charge_0": {"change_in_formation_energy_meV": [-106, -44, 0, 17, 4], "mean_distance_from_F_to_its_1_nearest_Ti_Å": [2.099, 2.12, 2.141, 2.164, 2.185], "mean_distance_from_Ti_to_its_5_nearest_O_Å": [2.078, 2.081, 2.081, 2.078, 2.075]}, "charge_-1": {"change_in_formation_energy_meV": [2, 11, 0, -20, -37], "mean_distance_from_Ti_to_its_6_nearest_O_Å": [2.192, 2.206, 2.221, 2.236, 2.252], "mean_distance_from_F_to_its_1_nearest_Ti_Å": [2.152, 2.172, 2.19, 2.209, 2.23]}, "(+1/0)_between_different_centres_above_the_valence_band_eV": [3.435, 3.403, 3.373, 3.351, 3.351], "(0/-1)_above_the_valence_band_eV": [4.947, 4.893, 4.839, 4.802, 4.797]}, "uniaxial_stress_along_[1 0 0]": {"strain_%": [-1.0, 0.0, 1.0], "stress_GPa": [-3.24, 0.0, 2.98], "volume_change_per_unit_strain": 0.55, "band_gap_eV": [5.607, 5.627, 5.648], "charge_+1": {"change_in_formation_energy_meV": [16, 0, -27], "the_same_at_the_conduction_band_meV": [-3, 0, -6], "mean_distance_from_Ti_to_its_4_nearest_O_Å": [1.945, 1.938, 1.93], "mean_distance_from_F_to_its_1_nearest_Hf_Å": [2.11, 2.104, 2.097]}, "charge_0": {"change_in_formation_energy_meV": [-14, 0, 5], "mean_distance_from_F_to_its_1_nearest_Ti_Å": [2.143, 2.141, 2.139], "mean_distance_from_Ti_to_its_5_nearest_O_Å": [2.083, 2.081, 2.078]}, "charge_-1": {"change_in_formation_energy_meV": [-22, 0, 18], "mean_distance_from_Ti_to_its_6_nearest_O_Å": [2.213, 2.221, 2.229], "mean_distance_from_F_to_its_1_nearest_Ti_Å": [2.192, 2.19, 2.188]}, "(+1/0)_between_different_centres_above_the_valence_band_eV": [3.342, 3.373, 3.405], "(0/-1)_above_the_valence_band_eV": [4.831, 4.839, 4.852]}}, "run_times": ["HSE06 relaxation and search for lower states of the perfect supercell, in our DFT code (144 atoms): 38 s on one H100.", "HSE06 relaxation and search for lower states, in our DFT code, 3 runs (144 atoms): 40 to 61 s each on one H100.", "HSE06 relaxations and searches for lower states under strain of the perfect supercell, in our DFT code, 2 runs (144 atoms): 71 to 140 s each on one H200.", "HSE06 relaxations and searches for lower states under strain of the perfect supercell, in our DFT code (144 atoms): 72 s on one H100.", "HSE06 relaxations and searches for lower states under strain, in our DFT code, 3 runs (144 atoms): 268 to 434 s each on one H100.", "DD-r²SCAN relaxation and search for lower states of the perfect supercell, in our DFT code (144 atoms): 51 s on one H100.", "DD-r²SCAN relaxation and search for lower states, in our DFT code, 3 runs (144 atoms): 59 to 91 s each on one H100.", "r²SCAN relaxation and search for lower states of the perfect supercell, in our DFT code (144 atoms): 185 s on 8 vCPUs (AMD EPYC).", "r²SCAN relaxation and search for lower states, in our DFT code, 3 runs (144 atoms): 304 to 2,157 s each on 8 vCPUs (AMD EPYC, Intel Xeon)."]}